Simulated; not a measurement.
{"formula": "Sc3NiAl2C", "space_group": "Fd-3m", "property": "plasma frequency and Fermi velocity", "method": {"name": "r²SCAN", "program": "The DFT code and BoltzTraP2 26.3.1", "known_error": "In our tests on 28 metals, its plasma frequencies missed the measured ones by 13% in the median and were mostly too high, most of all in the magnets Fe and FeSn, at 1.7 and 2.6 times the measured."}, "notes": ["BoltzTraP2 interpolated the bands from 897 irreducible k-points. The sums over the Fermi surface are at 300 K, without spin–orbit coupling. The plasma frequency is Drude's, unscreened. All electrons are taken to have one mean free path λ, which isn't calculated. Correlations that make electrons heavier are left out.", "These are the figures of the magnetic order that is given, and can change much with that order."], "caution": "The crystal's structure or ground state is in some doubt; see the notes after the results.", "values": {"plasma_frequency_eV": 1.6, "rms_fermi_velocity_1e5_m_per_s": 2.11, "resistivity_times_mean_free_path_1e-16_ohm_m2": 42.9, "spin_polarisation_of_current_percent": 3}, "structure": {"origin_choice": 2, "cell": {"a": 12.086}, "sites": [["Sc", "48f", 0.4269, 0.125, 0.125], ["Ni", "16c", 0, 0, 0], ["Al", "32e", 0.2028, 0.2028, 0.2028], ["C", "16d", 0.5, 0.5, 0.5]], "relaxed_in": "r²SCAN", "starting_structure": "a guess, made by putting other elements into another crystal's structure, and relaxing or resizing it with learned potentials"}, "ground_state": {"method": "r²SCAN", "program": "dft", "energy_above_hull_meV_per_atom": 0, "magnetic_order": "ferromagnetic", "kind_of_order_is_decided_in_this_method": false}, "notes_on_the_results": {"notes": ["The mean plasma frequency is 1.15 eV for the majority spin and 1.11 eV for the minority spin, which add in squares. In these sums the two spins have 0.19 and 0.16 states per eV and atom, with root-mean-square velocities of 2.05 and 2.19 × 10⁵ m/s. With one relaxation time, the current's spin polarisation is 3%, in favour of the majority spin.", "The remaining notes are on the crystal's structure and ground state.", "The magnetic order is undecided, since the lowest states are too close to rank with confidence. DFT often gives a metal weak moments that the real one lacks, so this one's may not be real."]}, "run_times": {"this_property": ["r²SCAN single point with band energies, 13 runs (28 atoms, 6×6×6 k-mesh, spin-polarised): from 21 s (bands at 16 k-points) to 2.1 min (bands at 320 k-points) on 16 vCPUs (AMD EPYC), summing to 17 min.", "BoltzTraP2, band interpolation and Boltzmann transport, 6 runs (28 atoms): from 4 s (20 bands, 16 irreducible k-points) to 26 s (21 bands, 897 irreducible k-points) on 4 vCPUs, summing to 53 s.", "Together these used 4.6 vCPU-hours."]}}